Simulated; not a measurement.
{"series": "Paramagnetic pairs with As on a site of Si in 4H-SiC, at the charge -1", "what_changes": "its partner (a small v is a vacancy)", "about": "These values are gathered from the members' own records, and the series may have further members that aren't given here. A pair of members is compared in the methods that have both. The methods disagree on it if two put it in opposite orders, each by more than any stated margin, and it's otherwise too close to tell if one is within that margin. Signs are counted likewise. A percentage is null where the mean size is within the margin. Agreement between methods doesn't show that they're right.", "quantities": [{"quantity": "the principal hyperfine coupling of ¹³C, for the shell and along the axis where it's largest in HSE06, in MHz", "methods_and_checks": ["These are calculated by DFT in VASP, in HSE06, a dielectric-dependent PBE0, r²SCAN and PBEsol, all at HSE06's static structure, with no spin–orbit coupling. Even in the hybrids, a small isotropic part can be off by tens of per cent or more for that reason, as each record's tests on radicals show. Each cell has one k-point. For the same spin density a coupling goes as 1/S. Against measured couplings, HSE06's median error in size was 7% for nuclei other than transition-metal guests' own, which passed our check, and 39% for those, which missed it: d³ and d⁵ ions were too small, and the d⁷ and d⁸ ions of Co, Ni and Cu too large."], "members": [{"member": "Cl_C, S = 1/2", "note": "on the hexagonal site of C and the hexagonal site of Si. In PBEsol this coupling differs between the one k-point and a mesh by 20% of the larger.", "HSE06": 32.8, "DD-PBE0": 31.8, "r²SCAN": 36.5, "PBEsol": 28.0}, {"member": "v_Si, S = 1", "note": "on the quasi-cubic site of Si and the quasi-cubic site of Si; another state is close", "HSE06": 120.0, "DD-PBE0": 111.0, "r²SCAN": 140.0, "PBEsol": 94.5}], "agreement": {"margin": 1.0, "all methods": {"on_each_member's_sign": {"agree": 2, "disagree": 0}, "on_each_pair's_order": {"agree": 1, "disagree": 0}}, "DD-PBE0 against HSE06": {"on_each_member's_sign": {"agree": 2, "disagree": 0}, "on_each_pair's_order": {"agree": 1, "disagree": 0}, "mean_difference": -5.0, "mean_absolute_difference_as_percent_of_the_mean_size": 6.5, "mean_absolute_difference_in_changes_between_members_as_percent_of_their_mean_size": 9.2}, "r²SCAN against HSE06": {"on_each_member's_sign": {"agree": 2, "disagree": 0}, "on_each_pair's_order": {"agree": 1, "disagree": 0}, "mean_difference": 11.9, "mean_absolute_difference_as_percent_of_the_mean_size": 15.5, "mean_absolute_difference_in_changes_between_members_as_percent_of_their_mean_size": 18.7}, "PBEsol against HSE06": {"on_each_member's_sign": {"agree": 2, "disagree": 0}, "on_each_pair's_order": {"agree": 1, "disagree": 0}, "mean_difference": -15.1, "mean_absolute_difference_as_percent_of_the_mean_size": 19.8, "mean_absolute_difference_in_changes_between_members_as_percent_of_their_mean_size": 23.7}}}, {"quantity": "the principal hyperfine coupling of ²⁹Si, for the shell and along the axis where it's largest in HSE06, in MHz", "methods_and_checks": ["These are calculated by DFT in VASP, in HSE06, a dielectric-dependent PBE0, r²SCAN and PBEsol, all at HSE06's static structure, with no spin–orbit coupling. Even in the hybrids, a small isotropic part can be off by tens of per cent or more for that reason, as each record's tests on radicals show. Each cell has one k-point. For the same spin density a coupling goes as 1/S. Against measured couplings, HSE06's median error in size was 7% for nuclei other than transition-metal guests' own, which passed our check, and 39% for those, which missed it: d³ and d⁵ ions were too small, and the d⁷ and d⁸ ions of Co, Ni and Cu too large."], "members": [{"member": "Cl_C, S = 1/2", "note": "on the hexagonal site of C and the hexagonal site of Si", "HSE06": -165.0, "DD-PBE0": -152.0, "r²SCAN": -175.0, "PBEsol": -121.0}, {"member": "v_Si, S = 1", "note": "on the quasi-cubic site of Si and the quasi-cubic site of Si; another state is close. In PBEsol this coupling differs between the one k-point and a mesh by 21% of the larger.", "HSE06": 17.4, "DD-PBE0": 15.5, "r²SCAN": 16.6, "PBEsol": 12.2}], "agreement": {"margin": 1.0, "all methods": {"on_each_member's_sign": {"agree": 2, "disagree": 0}, "on_each_pair's_order": {"agree": 1, "disagree": 0}}, "DD-PBE0 against HSE06": {"on_each_member's_sign": {"agree": 2, "disagree": 0}, "on_each_pair's_order": {"agree": 1, "disagree": 0}, "mean_difference": 5.55, "mean_absolute_difference_as_percent_of_the_mean_size": 8.2, "mean_absolute_difference_in_changes_between_members_as_percent_of_their_mean_size": 8.2}, "r²SCAN against HSE06": {"on_each_member's_sign": {"agree": 2, "disagree": 0}, "on_each_pair's_order": {"agree": 1, "disagree": 0}, "mean_difference": -5.4, "mean_absolute_difference_as_percent_of_the_mean_size": 5.9, "mean_absolute_difference_in_changes_between_members_as_percent_of_their_mean_size": 5.0}, "PBEsol against HSE06": {"on_each_member's_sign": {"agree": 2, "disagree": 0}, "on_each_pair's_order": {"agree": 1, "disagree": 0}, "mean_difference": 19.4, "mean_absolute_difference_as_percent_of_the_mean_size": 27.0, "mean_absolute_difference_in_changes_between_members_as_percent_of_their_mean_size": 27.0}}}]}